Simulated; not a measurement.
{"property": "energy of slip along a plane", "host": "Al2O3", "host_structure": "corundum-type", "slip": "slip by 1/3[2 -1 -1 0] on (0 1 -1 2)", "series": ["The slip by 1/3[2 -1 -1 0] on (0 1 -1 2) in corundum-type crystals", "Slip in corundum-type Al2O3"], "definition": "It's the generalised stacking-fault energy: the excess over the perfect crystal, for each unit of area, as the crystal above a plane slips on that below. Its highest value is the unstable fault energy, and isn't a dislocation's Peierls barrier. On the straight path the atoms and the cell relax only along the normal. Its second half mirrors its first. On the free path they also relax sideways, at right angles to the vector. No atom relaxes along the vector, and the plane keeps its smallest cell, so a lower route may exist. This slip was chosen for its wide gap and short vector, and needn't be one that the crystal uses. Where the plane has unlike gaps between its layers of atoms, the curve is for one of them, which the structure shows.", "method": "r²SCAN, with plane waves and PAW, in a leaning periodic cell of 60 atoms with no vacuum, and one slip plane in its 21 Å. The learned potential PET-MAD mapped 187 shifts, up to 1.7 Å to either side of the straight path, in each of 3 gaps between atomic planes, and chose the gap. Its lowest route gave the free path's starts. The plane waves faded out smoothly about a cutoff of 540 eV, with Gaussian smearing of 0.05 eV, and energies are taken to zero width. It was relaxed on 6×5×1 k-points, and its energy is on 10×9×1. The DFT code's search for lower electronic states ran on each final structure, and included magnetic ones. HSE06, PBEsol and LDA repeated the highest points as single points on r²SCAN's structures, at 510, 510 and 510 eV. The structures were scaled by 1.002 for PBEsol and 0.993 for LDA, which brings the pure host to that functional's own volume. HSE06 took the coarser mesh, and its energies add r²SCAN's change from that to the finer one. There is no spin–orbit coupling, and no vibration or temperature. Neighbours are listed out to 2.26 Å, or to 1.22 times the nearest one's distance if that is more.", "known_errors": "The energy of slip hasn't been checked against measurements. Cells half as long again moved six curves' tops by 0.3% on average. A search on a wider grid, with about four times the points, found no lower unbroken path for any of 20 curves drawn at random.", "doubts": ["Some of these results are doubtful; see the notes after them."], "geometry_r2SCAN": {"vector_in_the_printed_cells_ang": [-4.759, 0.0, 0.0], "its_length_ang": 4.759, "gap_between_the_atomic_planes_ang": 1.348}, "straight_path": {"highest_energy_mJ_per_m2": {"r2SCAN": 4649, "HSE06": 4431, "PBEsol": 4388, "LDA": 4798}, "agreement": "The methods agree on the sign. They span 410, or 9% of their mean size.", "its_share_of_the_vector": 0.44, "steepest_slope_r2SCAN_GPa": 43.59, "curve_r2SCAN": {"share_of_the_vector": [0.062, 0.125, 0.188, 0.25, 0.312, 0.375, 0.438, 0.5], "energy_mJ_per_m2": [433, 1561, 2835, 4002, 4594, 4630, 4649, 4647], "restoring_stress_GPa": [28.38, 43.59, 41.26, 35.87, 4.03, 0.56, 0.37, 0.0], "expansion_along_the_normal_ang": [0.01, 0.09, 0.28, 0.49, 1.62, 2.66, 2.52, 2.69], "gap_on_the_mesh_eV": [7.16, 6.31, 4.98, 3.76, 3.2, 3.42, 3.35, 3.4], "shortest_distance_across_the_plane_ang": ["O–Al 1.81", "O–Al 1.83", "Al–O 1.92", "O–Al 2.13", "O–O 3.33", "O–O 4.26", "O–O 4.09", "O–O 4.25"]}, "at_the_highest_point_r2SCAN": {"on_the_coarser_mesh_mJ_per_m2": 4649, "nearest_inequivalent_atoms": [{"element": "O", "height_ang": -5.39, "neighbours_ang": "2 Al at 1.865, 1 Al at 1.977, 1 Al at 1.991", "bader_charge_e": -1.73}, {"element": "O", "height_ang": -4.11, "neighbours_ang": "1 Al at 1.824, 1 Al at 1.873, 1 Al at 1.932, 1 Al at 1.986", "bader_charge_e": -1.74}, {"element": "Al", "height_ang": -3.68, "neighbours_ang": "1 O at 1.866, 2 O at 1.874, 1 O at 1.884, 2 O at 1.987", "bader_charge_e": 2.59}, {"element": "O", "height_ang": -2.92, "neighbours_ang": "1 Al at 1.798, 1 Al at 1.875, 1 Al at 1.915, 1 Al at 1.988", "bader_charge_e": -1.74}, {"element": "Al", "height_ang": -2.38, "neighbours_ang": "1 O at 1.797, 1 O at 1.861, 1 O at 1.915, 1 O at 1.932, 1 O at 1.975", "bader_charge_e": 2.57}, {"element": "O", "height_ang": -2.0, "neighbours_ang": "1 Al at 1.861, 1 Al at 1.884, 1 Al at 1.975", "bader_charge_e": -1.69}], "cell_ang": [[4.759, 0.0, 0.0], [0.0, 5.13, 0.0], [-2.082, 2.142, 23.408]], "atoms_ang": ["O 3.109 1.212 -0.580", "O 4.030 3.777 -0.580", "Al 2.380 4.547 -0.222", "Al 0.000 1.982 -0.222", "O 0.922 0.536 0.489", "O 1.458 3.101 0.489", "Al 2.380 1.654 1.197", "Al 0.000 4.219 1.197", "O 3.109 4.989 1.551", "O 4.030 2.424 1.551", "O 0.729 4.134 2.906", "O 1.651 1.569 2.905", "Al 0.000 2.339 3.260", "Al 2.380 4.904 3.260", "O 3.301 3.458 3.951", "O 3.838 0.893 3.951", "Al 0.000 4.576 4.667", "Al 2.380 2.011 4.666", "O 0.729 2.781 5.058", "O 1.651 5.346 5.058", "O 3.109 1.926 6.336", "O -0.729 4.491 6.337", "Al 2.380 5.261 6.774", "Al 0.000 2.696 6.774", "O 0.922 1.250 7.532", "O 1.458 3.815 7.532", "Al 2.380 2.368 8.069", "Al 0.000 4.933 8.072", "O 3.109 5.703 8.455", "O -0.729 3.138 8.454", "O 3.406 4.848 12.448", "O -0.432 2.283 12.447", "Al 2.677 3.053 12.830", "Al 0.297 5.618 12.833", "O 1.219 4.172 13.370", "O 1.756 1.607 13.370", "Al 2.677 5.291 14.128", "Al 0.297 2.726 14.128", "O 3.406 3.495 14.565", "O -0.432 6.060 14.566", "O 1.027 2.640 15.844", "O 1.948 5.205 15.844", "Al 0.297 5.975 16.236", "Al 2.677 3.410 16.235", "O -1.161 1.964 16.951", "O -0.624 4.529 16.951", "Al 0.297 3.083 17.642", "Al 2.677 5.648 17.642", "O 1.027 6.417 17.997", "O 1.948 3.852 17.996", "O -1.353 5.562 19.351", "O -0.432 2.997 19.351", "Al 2.677 3.767 19.705", "Al 0.297 6.332 19.705", "O 1.219 4.886 20.413", "O 1.756 2.321 20.413", "Al 2.677 6.005 21.124", "Al 0.297 3.440 21.124", "O -1.353 4.210 21.482", "O -0.432 6.774 21.482"]}}, "free_path": "It leapt 2.6 Å sideways between two points, past a ridge that wasn't calculated, so it gives no barrier.", "perfect_crystal_r2SCAN": {"space_group": "R-3c (167)", "unstrained_cell_to_which_the_indices_refer": {"a_ang": 4.759, "b_ang": 4.759, "c_ang": 12.996, "alpha": 90.0, "beta": 90.0, "gamma": 120.0}, "bulk_modulus_at_fixed_shape_and_sites_GPa": 257, "unstrained_gap_eV": 7.15, "atoms": [{"element": "O", "neighbours_ang": "2 Al at 1.856, 2 Al at 1.970", "bader_charge_e": -1.73}, {"element": "Al", "neighbours_ang": "3 O at 1.856, 3 O at 1.970", "bader_charge_e": 2.6}]}, "notes_on_the_results": {"doubts": ["A relaxation ended before it had converged.", "On the straight path the crystal came apart at 0.31, 0.38, 0.44 and 0.50 of the vector, so the energy there is that of two constrained faces, and no barrier to slip."]}, "run_times": ["r²SCAN relaxation of the perfect crystal, in the DFT code (10 atoms): 18 s on 8 vCPUs (AMD EPYC).", "a search of paths of slip on the learned potential PET-MAD (40 atoms): 272 s on 16 vCPUs (AMD EPYC).", "r²SCAN single points of the perfect crystal, in the DFT code (60 atoms): 73 s on 8 vCPUs (AMD EPYC).", "r²SCAN relaxations and single points along a slip, in the DFT code, 24 runs (60 atoms): 114 to 1,446 s each on 16 vCPUs (AMD EPYC, Intel Xeon, Intel Xeon 6975P-C).", "HSE06 single points on r²SCAN's structures, in the DFT code (60 atoms): 1,048 s on 16 vCPUs (Intel Xeon).", "PBEsol search for the perfect crystal's volume, in the DFT code (10 atoms): 44 s on 8 vCPUs (Intel Xeon).", "PBEsol single points on r²SCAN's structures, in the DFT code (60 atoms): 338 s on 16 vCPUs (Intel Xeon).", "LDA search for the perfect crystal's volume, in the DFT code (10 atoms): 42 s on 8 vCPUs (Intel Xeon).", "LDA single points on r²SCAN's structures, in the DFT code (60 atoms): 316 s on 16 vCPUs (Intel Xeon)."]}